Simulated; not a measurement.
{"material": "Cmcm TiSi₂(010) on R-3 ZnTiO₃(10-14)", "family": "metals on semiconductors and insulators", "design": {"substrate": "ZnTiO3", "film": "TiSi2 Cmcm", "fit": 1}, "method": "One abrupt interface between two stoichiometric slabs in vacuum, at 0 K, with the film strained to the substrate. Each crystal was relaxed beforehand in r²SCAN+rVV10 in VASP. The learned potential PET-MAD ranked its faces and endings, and with D3 chose the arrangement, and but for a ferromagnet set the film's thinning and inner displacements and each slab's far face, which DFT holds as they are. r²SCAN+rVV10 in our DFT code (PAW, 480 eV, dipole correction) relaxed up to 6 Å on each side of the interface, and the same atoms of each slab alone, for up to three pairs of endings. The values are those of the pair with the highest work of separation less what its two cuts cost in the potential. Band edges are those of the unstrained bulk crystals in HSE06, plus any spin–orbit shift from r²SCAN in VASP, lined up by the atoms' potentials in each slab's middle, and followed to the interface along any field there.", "check_against_measurements": {"summary": "The barriers were compared with published measurements on 249 pairs, whatever face was measured and with a pair's two barriers related by its measured gap, and were 0.45 eV off for electrons and 0.53 for holes (root mean square), with the largest misses on wide gaps. Their differences between two substrates under one metal beat predicting none, though for electrons only narrowly without the gaps of over 5 eV, but those between two metals on one substrate didn't: they were 0.44 eV off against 0.38, though 70% of those measured at 0.2 eV or more had the right sign. The works were compared with those of 62 pairs, mostly from liquid drops on ceramics or glass and then raised by 28% (the median by which the solid metals' calculated surface energies exceed their liquids' measured surface tensions), and were 0.76 J/m² too high on average, most of all on nitrides, SiC and diamond, and their differences were worse than predicting none (1.04 against 0.54 J/m²). The dipole is unchecked. Where two metals' barriers were calculated to differ by 0.65 eV or more, the measured difference was typically a third of that, so a ranking of metals is the calculation's, and may not hold in real contacts. The 25 electron barriers that were calculated at 0.6 eV or less, with 1.5 eV or more for holes, were 0.5 eV too low on average. About a fifth of the library was added after this comparison: most of its magnets, ordered alloys and semimetals, every crystal of over 24 atoms, and those with Pr, Nd or a noble gas. Eleven electron barriers with those metals, seven of them Cr's, were then 0.77 eV off, or 0.43 without Cr on BN, which was 2.2 eV too low. Three more were stopped unfinished.", "properties": {"electron barrier": {"bar": "missed, with an error in a change of substrate of 0.63 eV, against a bar of 0.40 and 1.31 for predicting no change", "least_change_taken_as_resolved": "0.65 eV"}, "hole barrier": {"bar": "missed, with an error in a change of substrate of 0.80 eV, against a bar of 0.40 and 1.71 for predicting no change", "least_change_taken_as_resolved": "0.8 eV"}}, "failed": {"a barrier's change between two metals on one substrate": "an error of 0.44 eV, against a bar of 0.40 and 0.38 for predicting no change", "work of separation": "an error in a change of 1.04 J/m², against a bar of 0.45 and 0.54 for predicting no change"}}, "warnings": ["Nothing tests whether the two crystals would react, or whether this interface could be grown. Other faces, endings or oxygen contents can give very different values."], "caution": "Some of these results are doubtful; see the notes after them.", "substrate": {"formula": "ZnTiO3", "space_group": "R-3", "lattice_lengths_A": [5.069, 5.069, 13.822], "face": "(10-14)", "cells_in_the_ending": 1, "outer_planes_before_relaxing": "O, O₂ at 0.7 Å, ZnTi at 1.1 Å, ZnTi at 1.5 Å", "hse06_gap_eV": 4.76, "spin_orbit_coupling_included": true, "bare_ionisation_energy_eV": 8.35, "bare_electron_affinity_eV": 3.59}, "film": {"formula": "TiSi2", "space_group": "Cmcm", "lattice_lengths_A": [3.522, 13.501, 3.563], "face": "(010)", "cells_in_the_ending": 1, "outer_planes_before_relaxing": "Ti, Si at 0.6 Å, Si at 2.2 Å, Ti at 2.8 Å", "bare_work_function_eV": 3.95}, "fit": "6 cells of TiSi₂(010) on 2 of ZnTiO₃(10-14), with [10-1] along [1-210], in 75.5 Å² and 212 atoms; the film is strained by +1.3% and −1.0% in the plane and +0.0% along its normal", "values": {"electron_barrier_eV": 0.87, "hole_barrier_eV": 3.89, "work_of_separation_J_per_m2": 1.7, "shortest_distance_across_A": 2.04, "interface_dipole_eV": -0.51}, "standard_errors": {}, "definitions": {"electron_barrier_eV": "The substrate's conduction edge less the Fermi level.", "hole_barrier_eV": "The Fermi level less the substrate's valence edge.", "work_of_separation_J_per_m2": "The energy to part the interface into two relaxed slabs, with the film still strained.", "shortest_distance_across_A": "The shortest distance between an atom of the substrate and one of the film.", "interface_dipole_eV": "How far joining raises the film's levels against the substrate's, from where a common vacuum level puts them."}, "search": ["the learned potential PET-MAD, with D3's dispersion, relaxed 40 placings of 3 pairs of endings, and has a work of separation of 1.94 J/m² for this one", "ZnTiO₃ ends, before relaxing and in one cell of its face, in O, O₂ at 0.7 Å, ZnTi at 1.1 Å, ZnTi at 1.5 Å", "TiSi₂ ends, before relaxing and in one cell of its face, in Ti, Si at 0.6 Å, Si at 2.2 Å, Ti at 2.8 Å"], "other_endings": ["in the same DFT with TiSi₂ ending in Si, Ti at 0.6 Å, Si₂ at 2.6 Å, which ranks 0.26 J/m² behind: electron barrier 1.17 eV, hole barrier 3.59 eV, dipole −0.59 eV and work of separation 1.34 J/m²", "in the same DFT with TiSi₂ ending in Si₂, Ti at 2.0 Å, Si at 2.6 Å, which ranks 0.52 J/m² behind: electron barrier 0.94 eV, hole barrier 3.83 eV, dipole +0.75 eV and work of separation 1.20 J/m²"], "bonding": "shortest distance across 2.04 Å (Ti–O, the film's atom first); contacts within 1.17 times their covalent radii and 0.7 Å of both atoms' shortest: Ti–O 11.9 per nm² at 2.04–2.60 Å, Ti–Zn 4.0 per nm² at 2.62–2.71 Å, Si–Ti 1.3 per nm² at 2.96 Å", "structure": {"cell_A": [[5.069, 0.0, 0.0], [0.0, 14.899, 0.0], [0.0, 0.0, 44.8]], "symbols": "O O O Ti Zn Zn Ti O O O O O O Ti Zn Zn Ti O O O O O O Ti Zn Zn Ti O O O O O O Ti Zn Zn Ti O O O O O O Ti Zn Zn Ti O O O O O O Ti Zn Zn Ti O O O O O O Ti Zn Zn Ti O O O O O O Ti Zn Zn Ti O O O O O O Ti Zn Zn Ti O O O O O O Ti Zn Zn Ti O O O O O O Ti Zn Zn Ti O O O O O O Ti Zn Zn Ti O O O O O O Ti Zn Zn Ti O O O O O O Ti Zn Zn Ti O O O Si Si Ti Si Si Ti Si Si Ti Si Si Ti Si Si Ti Si Si Ti Si Si Ti Si Si Ti Si Si Ti Si Si Ti Si Si Ti Si Si Ti Si Si Ti Si Si Ti Si Si Ti Si Si Ti Si Si Ti Si Si Ti Si Si Ti Si Si Ti Si Si Ti Si Si Ti Si Si Ti Si Si Ti", "substrate_atoms": 140, "positions_from_the_learned_potential_A": [[3.49, 0.07, 6.66], [4.36, 4.83, 7.35], [0.75, 1.16, 7.34], [4.82, 6.61, 7.61], [4.94, 2.86, 7.81], [2.59, 4.57, 8.2], [2.38, 0.66, 7.96], [1.58, 6.26, 8.16], [3.1, 2.45, 8.35], [3.99, 7.14, 9.15], [0.97, 3.59, 9.32], [1.78, 0.89, 10.02], [3.35, 4.52, 10.13], [2.49, 2.58, 10.32], [2.51, 6.35, 10.44], [5.03, 0.45, 10.7], [5.05, 4.13, 10.82], [4.19, 2.24, 11.04], [0.7, 5.84, 11.11], [1.53, 3.18, 11.83], [3.52, 7.0, 12.03], [4.37, 4.36, 12.75], [0.85, 0.5, 12.78], [0.0, 6.08, 13.06], [0.0, 2.29, 13.13], [2.53, 3.91, 13.45], [2.53, 0.12, 13.52], [1.68, 5.7, 13.8], [3.23, 1.84, 13.83], [4.09, 6.65, 14.55], [0.98, 3.0, 14.75], [1.83, 0.36, 15.46], [3.39, 3.95, 15.5], [2.53, 2.08, 15.77], [2.53, 5.74, 15.85], [-0.0, 7.36, 16.16], [0.0, 3.57, 16.24], [4.22, 1.7, 16.51], [0.7, 5.29, 16.55], [1.55, 2.65, 17.26], [3.52, 6.45, 17.46], [4.37, 3.81, 18.18], [0.85, 7.4, 18.21], [-0.0, 5.53, 18.49], [0.0, 1.74, 18.56], [2.53, 3.36, 18.88], [2.53, 7.02, 18.95], [1.68, 5.15, 19.23], [3.23, 1.29, 19.26], [4.05, 6.08, 19.99], [0.99, 2.48, 20.24], [1.83, 7.26, 20.95], [3.46, 3.44, 20.99], [2.54, 1.58, 21.21], [2.62, 5.19, 21.34], [5.06, 6.76, 21.49], [0.02, 2.94, 21.8], [4.23, 1.19, 21.99], [0.79, 4.88, 22.06], [1.66, 2.15, 22.72], [3.66, 6.06, 23.03], [4.54, 3.35, 23.7], [0.92, 7.03, 24.54], [0.21, 4.94, 23.89], [4.9, 0.91, 24.61], [1.9, 2.21, 24.67], [2.78, 6.56, 24.61], [1.89, 4.67, 24.76], [3.04, 0.34, 24.82], [4.22, 5.48, 25.46], [3.49, 7.52, 6.66], [4.36, 12.28, 7.35], [0.75, 8.61, 7.34], [4.82, 14.06, 7.61], [4.94, 10.31, 7.81], [2.59, 12.02, 8.2], [2.38, 8.11, 7.96], [1.58, 13.71, 8.16], [3.1, 9.9, 8.35], [3.99, 14.59, 9.15], [0.97, 11.04, 9.32], [1.78, 8.34, 10.02], [3.35, 11.97, 10.13], [2.49, 10.03, 10.32], [2.51, 13.8, 10.44], [5.03, 7.9, 10.7], [5.05, 11.58, 10.82], [4.19, 9.69, 11.04], [0.7, 13.28, 11.11], [1.53, 10.63, 11.83], [3.52, 14.45, 12.03], [4.37, 11.81, 12.75], [0.85, 7.95, 12.78], [-0.0, 13.53, 13.06], [-0.0, 9.74, 13.13], [2.53, 11.36, 13.45], [2.53, 7.57, 13.52], [1.68, 13.15, 13.8], [3.23, 9.29, 13.83], [4.09, 14.1, 14.55], [0.98, 10.45, 14.75], [1.83, 7.81, 15.46], [3.39, 11.4, 15.5], [2.53, 9.53, 15.77], [2.53, 13.19, 15.85], [-0.0, 14.81, 16.16], [-0.0, 11.02, 16.24], [4.22, 9.15, 16.51], [0.7, 12.74, 16.55], [1.55, 10.1, 17.26], [3.52, 13.9, 17.46], [4.37, 11.26, 18.18], [0.85, 14.85, 18.21], [-0.0, 12.98, 18.49], [-0.0, 9.19, 18.56], [2.53, 10.81, 18.88], [2.53, 14.47, 18.95], [1.68, 12.6, 19.23], [3.23, 8.74, 19.26], [4.1, 13.56, 20.0], [0.99, 9.85, 20.17], [1.84, 14.74, 20.91], [3.36, 10.81, 20.92], [2.54, 8.95, 21.18], [2.46, 12.63, 21.14], [0.01, 14.38, 21.54], [5.04, 10.43, 21.6], [4.23, 8.54, 21.93], [0.66, 12.11, 21.93], [1.52, 9.48, 22.71], [3.34, 13.2, 22.79], [4.3, 10.61, 23.56], [0.67, 14.21, 23.6], [4.84, 12.4, 23.72], [5.06, 8.66, 23.87], [2.47, 10.27, 24.23], [2.32, 13.66, 24.27], [1.42, 11.88, 24.68], [3.28, 8.46, 24.82], [3.99, 12.87, 25.3], [1.86, 12.88, 38.14], [4.39, 12.88, 38.13], [3.13, 11.64, 36.11], [3.13, 14.12, 35.63], [4.4, 10.4, 34.01], [4.4, 12.88, 33.4], [3.15, 11.64, 31.44], [3.16, 14.12, 31.42], [1.92, 12.87, 29.44], [4.49, 12.87, 28.79], [3.16, 11.57, 27.3], [0.64, 11.73, 26.61], [1.86, 7.91, 38.14], [4.39, 7.91, 38.13], [3.13, 6.67, 36.11], [3.13, 9.15, 35.63], [4.4, 5.43, 34.01], [4.4, 7.91, 33.4], [3.11, 6.69, 31.46], [3.12, 9.16, 31.42], [1.83, 7.92, 29.47], [4.39, 7.94, 28.81], [2.92, 6.69, 27.43], [0.43, 6.66, 26.63], [4.4, 10.4, 38.14], [1.86, 10.39, 38.13], [0.59, 9.15, 36.11], [0.59, 11.64, 35.63], [1.86, 7.91, 34.01], [1.86, 10.4, 33.4], [0.58, 9.16, 31.44], [0.61, 11.64, 31.41], [4.41, 10.39, 29.44], [1.86, 10.38, 28.83], [0.61, 9.19, 27.14], [3.15, 9.05, 26.72], [1.86, 2.95, 38.14], [4.39, 2.94, 38.13], [3.13, 1.7, 36.11], [3.13, 4.19, 35.63], [4.4, 0.46, 34.01], [4.4, 2.95, 33.4], [3.13, 1.7, 31.45], [3.1, 4.2, 31.44], [1.86, 2.97, 29.49], [4.35, 2.94, 28.98], [3.16, 1.82, 27.22], [0.63, 1.76, 27.01], [4.4, 5.43, 38.14], [1.86, 5.43, 38.13], [0.59, 4.19, 36.11], [0.59, 6.67, 35.63], [1.86, 2.95, 34.01], [1.86, 5.43, 33.4], [0.56, 4.2, 31.46], [0.57, 6.67, 31.43], [4.31, 5.44, 29.46], [1.77, 5.43, 29.02], [0.51, 4.2, 27.43], [2.92, 4.28, 26.56], [4.4, 0.46, 38.14], [1.86, 0.46, 38.13], [0.59, 14.12, 36.11], [0.59, 1.7, 35.63], [1.86, 12.88, 34.01], [1.86, 0.46, 33.4], [0.63, 14.11, 31.44], [0.59, 1.7, 31.43], [4.44, 0.43, 29.47], [1.94, 0.48, 28.89], [0.8, 14.16, 27.23], [3.33, 14.2, 26.77]], "relaxed_positions_A": [[3.49, 0.07, 6.66], [4.36, 4.83, 7.35], [0.75, 1.16, 7.34], [4.82, 6.61, 7.61], [4.94, 2.86, 7.81], [2.59, 4.57, 8.2], [2.38, 0.66, 7.96], [1.58, 6.26, 8.16], [3.1, 2.45, 8.35], [3.99, 7.14, 9.15], [0.97, 3.59, 9.32], [1.78, 0.89, 10.02], [3.35, 4.52, 10.13], [2.49, 2.58, 10.32], [2.51, 6.35, 10.44], [5.03, 0.45, 10.7], [5.05, 4.13, 10.82], [4.19, 2.24, 11.04], [0.7, 5.84, 11.11], [1.53, 3.18, 11.83], [3.52, 7.0, 12.03], [4.37, 4.36, 12.75], [0.85, 0.5, 12.78], [0.0, 6.08, 13.06], [0.0, 2.29, 13.13], [2.53, 3.91, 13.45], [2.53, 0.12, 13.52], [1.68, 5.7, 13.8], [3.23, 1.84, 13.83], [4.09, 6.65, 14.55], [0.98, 3.0, 14.75], [1.83, 0.36, 15.46], [3.39, 3.95, 15.5], [2.53, 2.08, 15.77], [2.53, 5.74, 15.85], [0.0, 7.36, 16.16], [0.0, 3.57, 16.24], [4.22, 1.7, 16.51], [0.7, 5.29, 16.55], [1.55, 2.65, 17.26], [3.52, 6.45, 17.46], [4.37, 3.81, 18.18], [0.85, 7.4, 18.21], [0.0, 5.53, 18.49], [0.0, 1.74, 18.56], [2.53, 3.36, 18.88], [2.53, 7.02, 18.95], [1.68, 5.15, 19.23], [3.23, 1.29, 19.26], [4.06, 6.09, 19.97], [1.0, 2.49, 20.21], [1.84, 7.25, 20.93], [3.46, 3.44, 20.96], [2.53, 1.57, 21.21], [2.62, 5.18, 21.35], [5.06, 6.76, 21.51], [0.0, 2.93, 21.79], [4.22, 1.2, 21.92], [0.81, 4.87, 22.06], [1.65, 2.14, 22.69], [3.67, 6.01, 22.96], [4.55, 3.33, 23.66], [0.97, 6.99, 24.46], [0.24, 4.91, 23.9], [4.88, 0.85, 24.74], [1.86, 2.18, 24.68], [2.8, 6.51, 24.53], [1.91, 4.62, 24.81], [2.99, 0.35, 24.84], [4.23, 5.45, 25.43], [3.49, 7.52, 6.66], [4.36, 12.28, 7.35], [0.75, 8.61, 7.34], [4.82, 14.06, 7.61], [4.94, 10.31, 7.81], [2.59, 12.02, 8.2], [2.38, 8.11, 7.96], [1.58, 13.71, 8.16], [3.1, 9.9, 8.35], [3.99, 14.59, 9.15], [0.97, 11.04, 9.32], [1.78, 8.34, 10.02], [3.35, 11.97, 10.13], [2.49, 10.03, 10.32], [2.51, 13.8, 10.44], [5.03, 7.9, 10.7], [5.05, 11.58, 10.82], [4.19, 9.69, 11.04], [0.7, 13.28, 11.11], [1.53, 10.63, 11.83], [3.52, 14.45, 12.03], [4.37, 11.81, 12.75], [0.85, 7.95, 12.78], [0.0, 13.53, 13.06], [0.0, 9.74, 13.13], [2.53, 11.36, 13.45], [2.53, 7.57, 13.52], [1.68, 13.15, 13.8], [3.23, 9.29, 13.83], [4.09, 14.1, 14.55], [0.98, 10.45, 14.75], [1.83, 7.81, 15.46], [3.39, 11.4, 15.5], [2.53, 9.53, 15.77], [2.53, 13.19, 15.85], [0.0, 14.81, 16.16], [0.0, 11.02, 16.24], [4.22, 9.15, 16.51], [0.7, 12.74, 16.55], [1.55, 10.1, 17.26], [3.52, 13.9, 17.46], [4.37, 11.26, 18.18], [0.85, 14.85, 18.21], [0.0, 12.98, 18.49], [0.0, 9.19, 18.56], [2.53, 10.81, 18.88], [2.53, 14.47, 18.95], [1.68, 12.6, 19.23], [3.23, 8.74, 19.26], [4.1, 13.56, 19.97], [0.99, 9.86, 20.18], [1.82, 14.74, 20.87], [3.37, 10.8, 20.9], [2.54, 8.95, 21.23], [2.43, 12.59, 21.15], [-0.01, 14.37, 21.55], [5.04, 10.42, 21.63], [4.23, 8.54, 21.93], [0.63, 12.12, 21.93], [1.55, 9.51, 22.75], [3.31, 13.23, 22.75], [4.27, 10.6, 23.58], [0.6, 14.25, 23.55], [4.77, 12.41, 23.73], [5.15, 8.71, 23.97], [2.45, 10.28, 24.42], [2.25, 13.7, 24.23], [1.36, 11.99, 24.67], [3.45, 8.25, 24.88], [3.94, 12.91, 25.28], [1.85, 12.88, 38.25], [4.38, 12.88, 38.23], [3.11, 11.64, 36.22], [3.11, 14.12, 35.74], [4.38, 10.4, 34.12], [4.38, 12.88, 33.5], [3.13, 11.63, 31.51], [3.14, 14.11, 31.5], [1.9, 12.86, 29.51], [4.48, 12.86, 28.8], [3.22, 11.56, 27.29], [0.75, 11.7, 26.61], [1.85, 7.91, 38.25], [4.38, 7.91, 38.23], [3.11, 6.67, 36.22], [3.11, 9.15, 35.74], [4.38, 5.43, 34.12], [4.38, 7.91, 33.5], [3.09, 6.69, 31.54], [3.11, 9.16, 31.5], [1.82, 7.92, 29.53], [4.38, 7.94, 28.82], [2.89, 6.68, 27.48], [0.4, 6.62, 26.64], [4.38, 10.4, 38.25], [1.84, 10.4, 38.23], [0.58, 9.16, 36.22], [0.58, 11.64, 35.74], [1.85, 7.92, 34.12], [1.84, 10.4, 33.5], [0.57, 9.17, 31.52], [0.6, 11.64, 31.49], [4.39, 10.39, 29.52], [1.85, 10.38, 28.82], [0.6, 9.17, 27.15], [3.13, 9.05, 26.72], [1.85, 2.95, 38.25], [4.38, 2.95, 38.23], [3.11, 1.71, 36.22], [3.11, 4.19, 35.74], [4.38, 0.47, 34.12], [4.38, 2.95, 33.5], [3.12, 1.7, 31.53], [3.08, 4.19, 31.53], [1.83, 2.96, 29.55], [4.32, 2.94, 29.03], [3.15, 1.82, 27.27], [0.61, 1.78, 27.06], [4.38, 5.43, 38.25], [1.84, 5.43, 38.23], [0.58, 4.19, 36.22], [0.58, 6.67, 35.74], [1.85, 2.95, 34.12], [1.84, 5.43, 33.5], [0.55, 4.2, 31.54], [0.55, 6.68, 31.52], [4.29, 5.45, 29.55], [1.75, 5.44, 29.08], [0.51, 4.21, 27.49], [2.96, 4.29, 26.63], [4.38, 0.47, 38.25], [1.84, 0.46, 38.23], [0.58, 14.12, 36.22], [0.58, 1.71, 35.74], [1.85, 12.88, 34.12], [1.84, 0.46, 33.5], [0.61, 14.11, 31.51], [0.58, 1.7, 31.52], [4.42, 0.43, 29.53], [1.92, 0.46, 28.91], [0.75, 14.17, 27.24], [3.29, 14.2, 26.76]], "largest_force_eV_per_A": 0.033}, "notes_on_the_results": {"known_limit": "An outer plane is only partly filled on ZnTiO₃(10-14) (which keeps O of a plane of O₂). Such a face's bare levels may be far from a real surface's, and so may the line-up where the crystals hardly bond. The crystals have begun to react or mix, which the values include, where atoms have lost at least half of their shortest bonds to their own crystal and are bonded to the other: 1 Zn of ZnTiO₃ (from O to Ti). Against measurements of liquid metals on crystals with a gap, this method's works of separation did worse than predicting no change. They are those of ideal, clean faces, and can be many times the measured ones, above all on diamond, SiC and nitrides. Where a line on other endings gives only their values, their warnings weren't printed. Such an ending may have a field, charge in its bands, next to no gap or rearranged atoms, as about half of those in a test of junctions did. Our DFT code often warns that a k-mesh, which is shifted off Γ, lacks the crystal's symmetry. For 107 bulk crystals with that warning, the HSE06 gaps were within 0.1 eV of VASP's. Its effect on the slabs is untested."}, "run_times": ["structure search with the learned potential PET-MAD and D3 (212 atoms): 513 s on 16 vCPUs (Intel Xeon).", "r²SCAN+rVV10 potentials and edges of a bulk crystal in our DFT code (10 atoms): 10 s on 16 vCPUs (AMD EPYC).", "HSE06 band edges of a bulk crystal in our DFT code (10 atoms): 10 s on 16 vCPUs (AMD EPYC).", "r²SCAN+rVV10 relaxation of a slab in our DFT code, 7 runs (72 to 212 atoms): 64 to 1,668 s each on 16 vCPUs (AMD EPYC, Intel Xeon).", "r²SCAN+rVV10 single point of a slab in our DFT code, 7 runs (72 to 212 atoms): 28 to 463 s each on 16 vCPUs (AMD EPYC, Intel Xeon)."]}